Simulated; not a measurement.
{"subject": "Diffusion of F along the Σ11 (113)[1-10] symmetric tilt boundary of W (bcc)", "series": ["Solutes and the host's own atoms diffusing along the Σ11 (113)[1-10] symmetric tilt boundary of W (bcc), in which the moving element changes", "Diffusion of F along grain boundaries of W (bcc), in which the boundary changes", "Diffusion of F along the Σ11 (113)[1-10] symmetric tilt boundary of metals, in which the host changes"], "method": "Plane-wave PAW r²SCAN, at a cutoff of 570 eV, with no spin–orbit coupling, zero-point energy, tunnelling or entropy. The periodic cell has 168 sites and one defect, 10.0 Å from its images. Its size is fixed, as are the atoms at its second boundary, 13.7 Å away. The perfect crystal's cell has 128 sites, and meshes that are about as dense. A learned potential proposed the defect's forms and the hops between them, some of several atoms at once, within about 4.5 Å of the boundary. An optimiser of ours then relaxed on r²SCAN's forces the forms that might be lowest, and the forms and saddles of the lowest routes, aiming at 0.03 eV/Å, on 4 k-points and with a Gaussian smearing of 0.25 eV. Those runs had no spin. Hops in which atoms pass from site to site in a ring round the cell were left out. Each relaxed hop was traced from end to end, in steps that move no atom by more than about 1 Å, so a short one may have no points but its ends and its top. No frequencies were calculated. Each energy is a single point on 21 k-points, with a search for lower electronic states, extrapolated from a smearing of 0.15 eV. There the program solves a few k-points and interpolates to the rest, and the search's trials take a coarser mesh. The other methods are such single points on r²SCAN's deciding structures, on 21 k-points, scaled to their own volume of W: PBEsol (510 eV, lengths × 0.9952) and RPBE (510 eV, lengths × 1.0091). Lengths, charges and moments are r²SCAN's. A route is a chain of hops that carries F on without end, at least partly along the named direction, and its migration barrier is its highest point over that defect's lowest form. A guest and its vacancy or extra atom travel together, within about half the cell's width, so routes on which they part are left out. Each activation energy counts from the lowest state in its own cell, so where the boundary binds the mover it can have a higher one than the crystal and still carry more. An activation energy adds the cost of forming that defect from the lowest state of F in the same cell, with the host's atoms taken from or given to the perfect crystal.", "known_errors": "In random cases without a gap, a second search, twice as hard and on another potential, changed the easiest direction's value by 0.03 eV on average (2% of the mean value), and by over 0.1 eV in 4 of 32, and the other direction's by 0.02 eV on average (1% of the mean value), and by over 0.1 eV in 3 of 32. In tests, mostly of metals' grain boundaries, a new search in a cell of about twice the area changed the easiest direction's value by 0.15 eV on average (8% of the mean value), and by over 0.1 eV in 7 of 12, and the other direction's by 0.13 eV on average (6% of the mean value), and by over 0.1 eV in 3 of 11. One ordered boundary or interface at 0 K isn't a real one, which is more disordered and has many routes.", "lab_check": "This sort missed its lab check, of activation energies in metals. Differences between guests in one metal were off by 0.41 eV, or 148% of their measured size. Differences between metals' self-diffusion were off by 0.50 eV, or 54% of their measured size. Most guests' measurements are of the triple product, which includes segregation, and were compared with the route's top over the guest in the perfect crystal. The median of three of our higher-energy boundaries stood for a polycrystal. Each was taken in its easiest direction, though a real polycrystal needs the harder ones too.", "clean_boundary": {"method": "r²SCAN", "crystal": "bcc", "sigma": 11, "disorientation_deg": 50.48, "energy_J_m2": 2.599, "excess_volume_A": 0.32, "work_of_separation_J_m2": 5.39, "roomiest_hole_radius_A": 2.25, "roomiest_hole_radius_in_the_bulk_A": 1.77, "repeat_in_coincidence_cells": 1, "found_by": "A search of 2,566 trials on interatomic potentials, ranked by the learned PET-MAD, varied the grains' slide, the boundary's number of atoms and its repeat, at the crystal's composition. r²SCAN relaxed the lowest candidates, and this is the lowest of those that ended soundly, or the simplest that ties with it."}, "in_the_perfect_crystal": [{"defect": "F on a site", "searched": {"PET-MAD": {"starts": 5, "forms": 2}, "r²SCAN": {"forms": 1}}, "forms": [{"form": "A", "F": {"neighbours_A": {"W": [2.19, 2.33, 2.34, 2.34, 2.35]}, "next_atom_beyond_those_A": 3.35, "Voronoi_volume_A3": 14.9, "from_the_nearest_W_site_A": 1.06, "Bader_charge_e": -0.79}, "over_the_lowest_form_eV": {"r²SCAN": 0.0}}], "lowest_form_over_the_lowest_state_of_F_here_eV": {"r²SCAN": 0.0, "PBEsol": 0.0, "RPBE": 0.0}}, {"defect": "F in place of W, with one W vacancy", "not_calculated": "The learned potential put this defect's forms, and any routes that it found, over 1 eV above another's."}, {"defect": "F as an interstitial", "searched": {"PET-MAD": {"starts": 22, "forms": 2, "paths": 70}, "r²SCAN": {"forms": 1, "paths": 5, "further_tops_looked_at": 5}}, "forms": [{"form": "A", "F": {"neighbours_A": {"W": [2.01, 2.01, 2.02, 2.02]}, "next_atom_beyond_those_A": 2.9, "Voronoi_volume_A3": 10.8, "Bader_charge_e": -0.84}, "over_the_lowest_form_eV": {"r²SCAN": 0.0}}], "lowest_form_over_the_lowest_state_of_F_here_eV": {"r²SCAN": 0.59, "PBEsol": 0.68, "RPBE": 0.81}, "main_hops": [{"hop": 1, "between_forms": ["A", "A"], "atoms_that_move_A": [["F", 1.12]], "F_at_the_top": {"neighbours_A": {"W": [1.97, 1.97, 2.04, 2.37, 2.37]}, "next_atom_beyond_those_A": 2.8, "Voronoi_volume_A3": 10.9, "Bader_charge_e": -0.85}, "top_over_its_two_ends_eV": {"r²SCAN": [0.37, 0.37]}, "top_over_the_lowest_form_eV": {"r²SCAN": 0.37}}], "lowest_route_in_any_direction": {"hops_in_a_repeat": 4, "repeat_A": 3.17, "highest_hop": 1, "migration_barrier_eV": {"r²SCAN": 0.37, "PBEsol": 0.36, "RPBE": 0.33}}}], "at_the_boundary": [{"defect": "F on a site", "searched": {"PET-MAD": {"starts": 34, "forms": 18}, "r²SCAN": {"forms": 3}}, "forms": [{"form": "A", "F": {"height_A": 1.26, "neighbours_A": {"W": [2.12, 2.24, 2.34]}, "next_atom_beyond_those_A": 2.69, "Voronoi_volume_A3": 17.2, "from_the_nearest_W_site_A": 1.35, "Bader_charge_e": -0.81}, "over_the_lowest_form_eV": {"r²SCAN": 0.0}}, {"form": "B", "F": {"height_A": 1.11, "neighbours_A": {"W": [2.11, 2.24, 2.35]}, "next_atom_beyond_those_A": 2.73, "Voronoi_volume_A3": 17.2, "from_the_nearest_W_site_A": 1.3, "Bader_charge_e": -0.81}, "host_atoms_well_off_their_sites": 1, "over_the_lowest_form_eV": {"r²SCAN": 0.04}}], "lowest_form_over_the_lowest_state_of_F_here_eV": {"r²SCAN": 0.85, "PBEsol": 0.88, "RPBE": 0.74}}, {"defect": "F in place of W, with one W vacancy", "not_calculated": "The learned potential put this defect's forms, and any routes that it found, over 1 eV above another's."}, {"defect": "F as an interstitial", "searched": {"PET-MAD": {"starts": 133, "forms": 46, "paths": 385}, "r²SCAN": {"forms": 12, "paths": 11, "further_tops_looked_at": 11}}, "forms": [{"form": "A", "F": {"height_A": 0.38, "neighbours_A": {"W": [2.14, 2.21, 2.23]}, "next_atom_beyond_those_A": 2.51, "Voronoi_volume_A3": 14.3, "Bader_charge_e": -0.82}, "over_the_lowest_form_eV": {"r²SCAN": 0.0}}, {"form": "B", "F": {"height_A": 1.22, "neighbours_A": {"W": [2.14, 2.14, 2.17, 2.27]}, "next_atom_beyond_those_A": 2.83, "Voronoi_volume_A3": 14.0, "Bader_charge_e": -0.82}, "over_the_lowest_form_eV": {"r²SCAN": 0.11}}, {"form": "C", "F": {"height_A": 1.07, "neighbours_A": {"W": [2.14, 2.15, 2.17, 2.27]}, "next_atom_beyond_those_A": 2.81, "Voronoi_volume_A3": 14.0, "Bader_charge_e": -0.82}, "host_atoms_well_off_their_sites": 1, "over_the_lowest_form_eV": {"r²SCAN": 0.14}}, {"form": "D", "F": {"height_A": 0.08, "neighbours_A": {"W": [2.07, 2.07, 2.22, 2.28, 2.34]}, "next_atom_beyond_those_A": 2.7, "Voronoi_volume_A3": 11.7, "Bader_charge_e": -0.85}, "over_the_lowest_form_eV": {"r²SCAN": 1.94}}, {"form": "E", "F": {"height_A": 0.09, "neighbours_A": {"W": [2.19, 2.23, 2.24, 2.58, 2.62, 2.66]}, "next_atom_beyond_those_A": 3.3, "Voronoi_volume_A3": 15.2, "Bader_charge_e": -0.81}, "host_atoms_well_off_their_sites": 3, "over_the_lowest_form_eV": {"r²SCAN": 2.71}}, {"form": "F", "F": {"height_A": 0.4, "neighbours_A": {"W": [2.12, 2.16, 2.28, 2.33]}, "next_atom_beyond_those_A": 2.59, "Voronoi_volume_A3": 14.6, "Bader_charge_e": -0.81}, "host_atoms_well_off_their_sites": 2, "over_the_lowest_form_eV": {"r²SCAN": 2.86}}, {"form": "G", "F": {"height_A": 0.12, "neighbours_A": {"W": [2.05, 2.07, 2.07, 2.1]}, "next_atom_beyond_those_A": 2.8, "Voronoi_volume_A3": 11.6, "Bader_charge_e": -0.84}, "over_the_lowest_form_eV": {"r²SCAN": 2.91}}, {"form": "H", "F": {"height_A": 0.1, "neighbours_A": {"W": [2.09, 2.09, 2.14]}, "next_atom_beyond_those_A": 2.79, "Voronoi_volume_A3": 13.9, "Bader_charge_e": -0.8}, "host_atoms_well_off_their_sites": 2, "over_the_lowest_form_eV": {"r²SCAN": 3.28}}], "lowest_form_over_the_lowest_state_of_F_here_eV": {"r²SCAN": 0.0, "PBEsol": 0.0, "RPBE": 0.0}, "main_hops": [{"hop": 1, "between_forms": ["B", "A"], "atoms_that_move_A": [["F", 1.07], ["W", 0.95]], "F_at_the_top": {"height_A": 0.67, "neighbours_A": {"W": [2.08, 2.19, 2.26, 2.3]}, "next_atom_beyond_those_A": 2.99, "Voronoi_volume_A3": 14.0, "Bader_charge_e": -0.82}, "top_over_its_two_ends_eV": {"r²SCAN": [0.29, 0.39]}, "top_over_the_lowest_form_eV": {"r²SCAN": 0.39}}, {"hop": 2, "between_forms": ["C", "A"], "atoms_that_move_A": [["F", 1.59], ["W", 0.94]], "F_at_the_top": {"height_A": 0.53, "neighbours_A": {"W": [2.08, 2.19, 2.26, 2.31]}, "next_atom_beyond_those_A": 2.99, "Voronoi_volume_A3": 14.1, "Bader_charge_e": -0.82}, "top_over_its_two_ends_eV": {"r²SCAN": [0.28, 0.42]}, "top_over_the_lowest_form_eV": {"r²SCAN": 0.42}}, {"hop": 3, "between_forms": ["A", "B"], "atoms_that_move_A": [["F", 2.38], ["W", 0.85]], "F_at_the_top": {"height_A": 0.59, "neighbours_A": {"W": [2.04, 2.18, 2.19]}, "next_atom_beyond_those_A": 2.66, "Voronoi_volume_A3": 13.8, "Bader_charge_e": -0.83}, "top_over_its_two_ends_eV": {"r²SCAN": [0.59, 0.48]}, "top_over_the_lowest_form_eV": {"r²SCAN": 0.59}}, {"hop": 4, "between_forms": ["C", "C"], "atoms_that_move_A": [["F", 1.85]], "F_at_the_top": {"height_A": 0.91, "neighbours_A": {"W": [2.06, 2.16, 2.21]}, "next_atom_beyond_those_A": 2.6, "Voronoi_volume_A3": 14.3, "Bader_charge_e": -0.83}, "top_over_its_two_ends_eV": {"r²SCAN": [0.53, 0.53]}, "top_over_the_lowest_form_eV": {"r²SCAN": 0.67}}, {"hop": 5, "between_forms": ["D", "G"], "atoms_that_move_A": [["F", 1.45]], "F_at_the_top": {"height_A": 0.14, "neighbours_A": {"W": [2.04, 2.06, 2.06, 2.11]}, "next_atom_beyond_those_A": 2.72, "Voronoi_volume_A3": 11.1, "Bader_charge_e": -0.84}, "top_over_its_two_ends_eV": {"r²SCAN": [0.99, 0.02]}, "top_over_the_lowest_form_eV": {"r²SCAN": 2.93}}, {"hop": 6, "between_forms": ["E", "A"], "atoms_that_move_A": [["W", 2.17], ["F", 1.28], ["W", 1.24]], "F_at_the_top": {"height_A": 0.09, "neighbours_A": {"W": [2.12, 2.2, 2.2, 2.36]}, "next_atom_beyond_those_A": 2.83, "Voronoi_volume_A3": 14.9, "Bader_charge_e": -0.82}, "top_over_its_two_ends_eV": {"r²SCAN": [0.66, 3.37]}, "top_over_the_lowest_form_eV": {"r²SCAN": 3.37}}, {"hop": 7, "between_forms": ["F", "H"], "atoms_that_move_A": [["F", 1.59]], "F_at_the_top": {"height_A": 0.14, "neighbours_A": {"W": [2.06, 2.1]}, "next_atom_beyond_those_A": 2.63, "Voronoi_volume_A3": 13.8, "Bader_charge_e": -0.79}, "top_over_its_two_ends_eV": {"r²SCAN": [0.65, 0.23]}, "top_over_the_lowest_form_eV": {"r²SCAN": 3.51}}, {"hop": 8, "between_forms": ["H", "G"], "atoms_that_move_A": [["W", 1.56], ["W", 1.13]], "W_at_the_top": {"height_A": 0.08, "neighbours_A": {"W": [2.42, 2.43, 2.59, 2.9, 2.93, 2.95, 2.96, 3.01], "F": [2.62]}, "next_atom_beyond_those_A": 3.62, "Voronoi_volume_A3": 16.3, "Bader_charge_e": -0.06}, "top_over_its_two_ends_eV": {"r²SCAN": [0.27, 0.64]}, "top_over_the_lowest_form_eV": {"r²SCAN": 3.55}}], "lowest_route_along_[1-10]": {"hops_in_a_repeat": 5, "repeat_A": {"[1-10]": 4.48, "[33-2]": 0.0}, "highest_hop": 4, "migration_barrier_eV": {"r²SCAN": 0.67, "PBEsol": 0.67, "RPBE": 0.68}}, "lowest_route_along_[33-2]": {"hops_in_a_repeat": 8, "repeat_A": {"[1-10]": 2.24, "[33-2]": 7.43}, "highest_hop": 8, "migration_barrier_eV": {"r²SCAN": 3.55, "PBEsol": 3.36, "RPBE": 3.28}}}], "result": {"in the perfect crystal": {"carried_in_r²SCAN_by": "F as an interstitial", "activation_energy_eV": {"r²SCAN": 0.96, "PBEsol": 1.04, "RPBE": 1.14}}, "along [1-10]": {"carried_in_r²SCAN_by": "F as an interstitial", "activation_energy_eV": {"r²SCAN": 0.67, "PBEsol": 0.67, "RPBE": 0.68}}, "along [33-2]": {"carried_in_r²SCAN_by": "F as an interstitial", "activation_energy_eV": {"r²SCAN": 3.55, "PBEsol": 3.36, "RPBE": 3.28}}, "segregation_energy_eV_negative_if_bound": {"r²SCAN": -3.56, "PBEsol": -3.31, "RPBE": -3.2}, "easiest_top_over_the_lowest_state_in_the_perfect_crystal_eV": {"r²SCAN": -2.88, "PBEsol": -2.64, "RPBE": -2.52}, "easiest_direction_less_the_perfect_crystal_eV": {"r²SCAN": -0.28, "PBEsol": -0.37, "RPBE": -0.46}, "agreement": "The methods agree on the sign. In r²SCAN, PBEsol and RPBE the activation energy is lower along the boundary. They span 0.18 eV, or 39% of the largest.", "with_the_segregation_energy_counted": {"about": "That difference plus the segregation energy is the change in the activation energy of the flux of F, while it's dilute and in equilibrium with the perfect crystal. A strongly bound one soon fills its sites, and then gains less.", "easiest_direction_less_the_perfect_crystal_eV": {"r²SCAN": -3.84, "PBEsol": -3.68, "RPBE": -3.66}, "agreement": "The methods agree on the sign. In r²SCAN, PBEsol and RPBE that flux has a lower activation energy along the boundary. They span 0.18 eV, or 5% of the largest."}, "log10_rates": {"about": "The common logarithm of (kT/h) exp(−E/kT), per second, with that activation energy as E. The prefactor is assumed, and entropies and correlation are left out, so it may be off by a few powers of ten.", "at_100_C": {"easiest direction": {"r²SCAN": 3.8, "PBEsol": 3.8, "RPBE": 3.7, "spread": 0.1}, "perfect crystal": {"r²SCAN": -0.1, "PBEsol": -1.2, "RPBE": -2.5, "spread": 2.4}}, "at_400_C": {"easiest direction": {"r²SCAN": 8.1, "PBEsol": 8.1, "RPBE": 8.1, "spread": 0.0}, "perfect crystal": {"r²SCAN": 6.0, "PBEsol": 5.4, "RPBE": 4.6, "spread": 1.4}}}}, "structures": {"of": "F as an interstitial, at the boundary, relaxed in r²SCAN", "cell_A": [[6.7224, 7.4319, 0.0], [-6.7224, 7.4319, 0.0], [0.0, 0.0, 27.399]], "boundary_at_z_A": 13.7, "symbols": "W W W W W W W W W W W W W W W W W W W W W W W W W W W W W W W W W W W W W W W W W W W W W W W W W W W W W W W W W W W W W W W W W W W W W W W W W W W W W W W W W W W W W W W W W W W W W W W W W W W W W W W W W W W W W W W W W W W W W W W W W W W W W W W W W W W W W W W W W W W W W W W W W W W W W W W W W W W W W W W W W W W W W W W W F", "lowest_form_A": [[3.36, 1.73, 0.2], [1.12, 6.44, 1.22], [1.12, 3.72, 1.44], [1.12, 3.67, 25.86], [1.12, 6.42, 26.01], [-1.12, 7.18, 27.31], [-1.12, 4.41, 27.35], [1.12, 9.16, 0.2], [-1.12, 13.87, 1.22], [-1.12, 11.15, 1.44], [-1.12, 11.1, 25.86], [-1.12, 13.86, 26.01], [-3.36, 14.61, 27.31], [-3.36, 11.84, 27.35], [5.6, 9.16, 0.2], [3.36, 13.87, 1.22], [3.36, 11.15, 1.44], [3.36, 11.1, 25.86], [3.36, 13.86, 26.01], [1.12, 14.61, 27.31], [1.12, 11.84, 27.35], [1.12, 1.1, 2.06], [-1.12, 5.73, 2.52], [3.36, 3.06, 2.87], [3.36, 0.38, 3.45], [1.12, 5.06, 3.92], [1.12, 2.4, 4.37], [-1.12, 7.12, 4.87], [-1.12, 4.41, 5.33], [3.37, 1.73, 5.8], [1.13, 6.45, 6.28], [1.13, 3.75, 6.77], [1.13, 1.05, 7.25], [-1.12, 5.76, 7.72], [3.37, 3.09, 8.2], [3.37, 0.39, 8.65], [1.13, 5.1, 9.16], [1.12, 2.44, 9.62], [-1.12, 7.11, 10.06], [-1.1, 4.44, 10.7], [3.36, 1.78, 11.01], [1.13, 6.39, 11.43], [1.12, 3.8, 12.17], [1.12, 1.08, 12.31], [3.35, 0.35, 13.62], [3.34, 3.08, 13.67], [-1.18, 5.71, 13.94], [1.1, 1.01, 14.94], [1.1, 3.72, 15.15], [1.11, 6.35, 15.79], [3.35, 1.72, 16.24], [-1.13, 4.39, 16.59], [-1.13, 7.07, 17.18], [1.11, 2.38, 17.65], [1.11, 5.05, 18.09], [3.36, 0.34, 18.6], [3.35, 3.04, 19.06], [-1.13, 5.72, 19.53], [1.11, 1.0, 20.0], [1.12, 3.7, 20.49], [1.12, 6.4, 20.97], [3.36, 1.68, 21.45], [-1.12, 4.36, 21.93], [-1.12, 7.06, 22.37], [1.12, 2.35, 22.88], [1.12, 5.0, 23.34], [3.36, 0.34, 23.78], [3.36, 3.01, 24.43], [-1.12, 5.68, 24.74], [1.12, 1.07, 25.15], [-1.12, 8.53, 2.07], [-3.36, 13.17, 2.52], [1.12, 10.49, 2.87], [1.12, 7.82, 3.45], [-1.12, 12.49, 3.92], [-1.12, 9.84, 4.37], [-3.36, 14.55, 4.87], [-3.36, 11.84, 5.33], [1.13, 9.16, 5.8], [-1.11, 13.88, 6.28], [-1.11, 11.18, 6.77], [-1.11, 8.48, 7.24], [-3.35, 13.19, 7.72], [1.13, 10.52, 8.2], [1.12, 7.82, 8.65], [-1.11, 12.52, 9.15], [-1.12, 9.87, 9.62], [-3.35, 14.54, 10.05], [-3.36, 11.86, 10.71], [1.14, 9.18, 11.02], [-1.14, 13.85, 11.38], [-1.13, 11.15, 12.12], [-1.12, 8.46, 12.3], [1.1, 7.68, 13.61], [1.12, 10.36, 13.64], [-3.44, 13.16, 13.99], [-1.12, 8.44, 14.93], [-1.14, 11.14, 15.15], [-1.16, 13.8, 15.85], [1.11, 9.14, 16.24], [-3.38, 11.81, 16.6], [-3.37, 14.49, 17.17], [-1.13, 9.82, 17.64], [-1.13, 12.47, 18.1], [1.11, 7.76, 18.6], [1.11, 10.47, 19.05], [-3.37, 13.15, 19.53], [-1.12, 8.43, 20.0], [-1.13, 11.13, 20.49], [-1.13, 13.83, 20.97], [1.12, 9.12, 21.45], [-3.37, 11.79, 21.93], [-3.37, 14.49, 22.37], [-1.12, 9.78, 22.88], [-1.12, 12.43, 23.34], [1.12, 7.77, 23.78], [1.12, 10.44, 24.43], [-3.36, 13.12, 24.74], [-1.12, 8.5, 25.15], [3.36, 8.53, 2.06], [1.12, 13.16, 2.52], [5.6, 10.49, 2.87], [5.61, 7.82, 3.45], [3.37, 12.49, 3.92], [3.37, 9.84, 4.37], [1.13, 14.55, 4.87], [1.13, 11.84, 5.33], [5.61, 9.16, 5.8], [3.37, 13.88, 6.28], [3.37, 11.18, 6.77], [3.37, 8.48, 7.24], [1.13, 13.2, 7.72], [5.61, 10.52, 8.2], [5.62, 7.82, 8.65], [3.38, 12.52, 9.16], [3.38, 9.86, 9.62], [1.14, 14.54, 10.08], [1.14, 11.84, 10.67], [5.61, 9.2, 11.02], [3.4, 13.83, 11.45], [3.38, 11.19, 12.12], [3.37, 8.43, 12.31], [5.56, 7.74, 13.63], [5.6, 10.45, 13.66], [1.85, 13.02, 13.62], [3.35, 8.44, 14.93], [3.35, 11.16, 15.17], [3.37, 13.8, 15.8], [5.59, 9.15, 16.24], [1.1, 11.82, 16.57], [1.11, 14.49, 17.18], [3.36, 9.81, 17.64], [3.36, 12.47, 18.1], [5.59, 7.77, 18.6], [5.6, 10.47, 19.06], [1.12, 13.15, 19.53], [3.35, 8.43, 20.0], [3.36, 11.13, 20.49], [3.36, 13.83, 20.97], [5.6, 9.12, 21.45], [1.12, 11.79, 21.92], [1.12, 14.49, 22.38], [3.36, 9.78, 22.88], [3.36, 12.43, 23.34], [5.6, 7.77, 23.78], [5.6, 10.44, 24.43], [1.12, 13.11, 24.74], [3.36, 8.5, 25.15], [-0.26, -1.68, 13.32]], "top_of_the_easiest_route_A": [[3.36, 1.73, 0.2], [1.12, 6.44, 1.22], [1.12, 3.72, 1.44], [1.12, 3.67, 25.86], [1.12, 6.42, 26.01], [-1.12, 7.18, 27.31], [-1.12, 4.41, 27.35], [1.12, 9.16, 0.2], [-1.12, 13.87, 1.22], [-1.12, 11.15, 1.44], [-1.12, 11.1, 25.86], [-1.12, 13.86, 26.01], [-3.36, 14.61, 27.31], [-3.36, 11.84, 27.35], [5.6, 9.16, 0.2], [3.36, 13.87, 1.22], [3.36, 11.15, 1.44], [3.36, 11.1, 25.86], [3.36, 13.86, 26.01], [1.12, 14.61, 27.31], [1.12, 11.84, 27.35], [1.12, 1.1, 2.06], [-1.12, 5.73, 2.52], [3.36, 3.06, 2.86], [3.36, 0.38, 3.45], [1.12, 5.05, 3.92], [1.12, 2.39, 4.36], [-1.12, 7.1, 4.86], [-1.12, 4.4, 5.33], [3.36, 1.72, 5.8], [1.12, 6.43, 6.28], [1.12, 3.73, 6.76], [1.12, 1.04, 7.23], [-1.12, 5.75, 7.72], [3.36, 3.07, 8.2], [3.36, 0.36, 8.65], [1.12, 5.07, 9.16], [1.12, 2.42, 9.61], [-1.12, 7.08, 10.07], [-1.11, 4.41, 10.66], [3.36, 1.73, 11.01], [1.12, 6.36, 11.47], [1.12, 3.76, 12.11], [1.12, 1.06, 12.31], [3.4, 0.27, 13.66], [3.36, 3.03, 13.6], [-1.16, 5.7, 13.36], [1.12, 0.94, 14.94], [1.12, 3.74, 15.09], [1.12, 6.36, 15.81], [3.35, 1.74, 16.23], [-1.1, 4.4, 16.55], [-1.11, 7.09, 17.18], [1.12, 2.41, 17.62], [1.12, 5.07, 18.09], [3.36, 0.36, 18.62], [3.36, 3.06, 19.05], [-1.11, 5.73, 19.53], [1.12, 1.02, 20.01], [1.12, 3.72, 20.49], [1.12, 6.41, 20.97], [3.36, 1.7, 21.45], [-1.12, 4.37, 21.93], [-1.12, 7.07, 22.38], [1.12, 2.37, 22.88], [1.12, 5.01, 23.34], [3.36, 0.35, 23.79], [3.36, 3.02, 24.43], [-1.12, 5.69, 24.74], [1.12, 1.07, 25.15], [-1.12, 8.53, 2.06], [-3.36, 13.16, 2.52], [1.12, 10.48, 2.86], [1.12, 7.81, 3.45], [-1.12, 12.48, 3.92], [-1.12, 9.82, 4.36], [-3.36, 14.54, 4.86], [-3.36, 11.83, 5.33], [1.12, 9.15, 5.8], [-1.12, 13.87, 6.28], [-1.12, 11.16, 6.76], [-1.12, 8.46, 7.24], [-3.36, 13.18, 7.72], [1.12, 10.49, 8.19], [1.12, 7.79, 8.65], [-1.12, 12.5, 9.15], [-1.12, 9.84, 9.6], [-3.37, 14.52, 10.07], [-3.37, 11.84, 10.66], [1.12, 9.15, 11.01], [-1.13, 13.81, 11.45], [-1.14, 11.15, 12.08], [-1.12, 8.44, 12.31], [1.12, 7.69, 13.64], [1.12, 10.38, 13.46], [-3.32, 13.14, 13.36], [-1.1, 8.45, 14.95], [-1.18, 11.17, 15.14], [-1.18, 13.81, 15.86], [1.12, 9.2, 16.23], [-3.37, 11.83, 16.55], [-3.37, 14.52, 17.18], [-1.12, 9.85, 17.64], [-1.13, 12.5, 18.12], [1.12, 7.79, 18.6], [1.12, 10.48, 19.08], [-3.37, 13.16, 19.53], [-1.12, 8.45, 20.01], [-1.12, 11.15, 20.5], [-1.12, 13.85, 20.98], [1.12, 9.13, 21.46], [-3.36, 11.81, 21.93], [-3.36, 14.51, 22.38], [-1.12, 9.8, 22.88], [-1.12, 12.44, 23.35], [1.12, 7.78, 23.78], [1.12, 10.45, 24.43], [-3.36, 13.12, 24.74], [-1.12, 8.5, 25.15], [3.36, 8.53, 2.06], [1.12, 13.16, 2.52], [5.6, 10.49, 2.86], [5.6, 7.81, 3.45], [3.36, 12.48, 3.92], [3.36, 9.82, 4.36], [1.12, 14.54, 4.86], [1.12, 11.83, 5.32], [5.6, 9.15, 5.8], [3.36, 13.87, 6.28], [3.36, 11.16, 6.76], [3.36, 8.46, 7.24], [1.12, 13.18, 7.71], [5.6, 10.5, 8.2], [5.6, 7.79, 8.65], [3.37, 12.5, 9.15], [3.36, 9.84, 9.6], [1.12, 14.55, 10.02], [1.12, 11.84, 10.6], [5.6, 9.16, 11.01], [3.37, 13.81, 11.45], [3.38, 11.14, 12.09], [3.36, 8.44, 12.31], [5.57, 7.7, 13.66], [5.61, 10.46, 13.6], [1.12, 13.31, 12.83], [3.35, 8.45, 14.95], [3.43, 11.17, 15.14], [3.43, 13.81, 15.86], [5.61, 9.17, 16.23], [1.12, 11.87, 16.73], [1.12, 14.53, 17.22], [3.37, 9.85, 17.64], [3.37, 12.5, 18.12], [5.6, 7.8, 18.62], [5.61, 10.49, 19.05], [1.12, 13.17, 19.56], [3.36, 8.45, 20.01], [3.37, 11.15, 20.5], [3.36, 13.85, 20.98], [5.6, 9.13, 21.45], [1.12, 11.8, 21.94], [1.12, 14.51, 22.38], [3.36, 9.8, 22.88], [3.36, 12.44, 23.35], [5.6, 7.78, 23.79], [5.6, 10.45, 24.43], [1.12, 13.12, 24.74], [3.36, 8.5, 25.15], [1.12, -2.6, 14.61]]}, "run_times": ["search for forms and paths on the learned potential PET-MAD, 20 runs (127 to 169 atoms): 1 to 936 s each on 8 vCPUs (AMD EPYC, Intel Xeon).", "search for forms and paths on the learned potential PET-MAD, 2 runs (167 to 169 atoms): 4,599 to 8,923 s each on 16 vCPUs (AMD EPYC, Intel Xeon).", "r²SCAN relaxations of forms, paths and saddles in the DFT code, 37 runs (128 to 169 atoms): 172 to 5,923 s each on 16 vCPUs (AMD EPYC, AMD EPYC 9755, Intel Xeon, Intel Xeon 6975P-C).", "r²SCAN single point, with a search for lower electronic states, in the DFT code, 20 runs (129 to 169 atoms): 44 to 78 s each on one H100.", "PBEsol stresses of the perfect crystal, for its lattice, in the DFT code (1 atoms): 4 s on 16 vCPUs (AMD EPYC).", "PBEsol single point, with a search for lower electronic states, in the DFT code, 8 runs (129 to 169 atoms): 17 to 41 s each on one H100.", "RPBE stresses of the perfect crystal, for its lattice, in the DFT code (1 atoms): 5 s on 16 vCPUs (AMD EPYC).", "RPBE single point, with a search for lower electronic states, in the DFT code, 7 runs (168 to 169 atoms): 33 to 42 s each on one H100.", "r²SCAN single point, with a search for lower electronic states, in the DFT code, 2 runs (128 to 129 atoms): 40 to 42 s each on one H200.", "PBEsol single point, with a search for lower electronic states, in the DFT code, 2 runs (128 to 129 atoms): 18 to 19 s each on one H200.", "RPBE single point, with a search for lower electronic states, in the DFT code, 3 runs (128 to 129 atoms): 16 to 21 s each on one H200.", "r²SCAN relaxations of forms, paths and saddles in the DFT code, 5 runs (129 atoms): 147 to 1,610 s each on 8 vCPUs (AMD EPYC).", "r²SCAN relaxations of forms, paths and saddles in the DFT code, in which at least one calculation stopped for want of memory: 202 s on 8 vCPUs (AMD EPYC).", "r²SCAN single point, with a search for lower electronic states, in the DFT code (128 atoms): 372 s on 16 vCPUs (AMD EPYC).", "PBEsol single point, with a search for lower electronic states, in the DFT code (128 atoms): 125 s on 16 vCPUs (AMD EPYC).", "RPBE single point, with a search for lower electronic states, in the DFT code (128 atoms): 130 s on 16 vCPUs (AMD EPYC)."]}